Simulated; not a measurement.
{"material": "P4/mbm Mo₃B₂(110) on R-3m RbTbSe₂(10-14)", "family": "metals on semiconductors and insulators", "design": {"substrate": "RbTbSe2", "film": "Mo3B2", "fit": 1}, "method": "One abrupt interface between two stoichiometric slabs in vacuum, at 0 K, with the film strained to the substrate. Indices are on the axes of each space group's standard setting. Each crystal was relaxed beforehand in r²SCAN+rVV10 in VASP. The learned potential PET-MAD ranked its faces and endings, and with D3 chose the arrangement, and but for magnetic metals and some other magnets set the film's thinning and inner displacements and each slab's far face, which DFT holds as they are. r²SCAN+rVV10 in our DFT code (PAW, 480 eV, dipole correction) relaxed up to 6 Å on each side of the interface, and the same atoms of each slab alone, for up to three pairs of endings. The values are those of the pair with the highest work of separation less the cost of its two cuts, which is the potential's less what the bare slabs gain in DFT. Band edges are those of the unstrained bulk crystals in HSE06, plus any spin–orbit shift from r²SCAN in VASP, lined up by the atoms' potentials in each slab's middle, and followed to the interface along any field there.", "check_against_measurements": {"summary": "The barriers were compared with published measurements on 249 pairs, whatever face was measured and with a pair's two barriers related by its measured gap, and were 0.45 eV off for electrons and 0.53 for holes (root mean square), with the largest misses on wide gaps. Their differences between two substrates under one metal beat predicting none, though for electrons only narrowly without the gaps of over 5 eV, but those between two metals on one substrate didn't: they were 0.44 eV off against 0.38, though 70% of those measured at 0.2 eV or more had the right sign. The works were compared with those of 62 pairs, mostly from liquid drops on ceramics or glass and then raised by 28% (the median by which the solid metals' calculated surface energies exceed their liquids' measured surface tensions), and were 0.76 J/m² too high on average, most of all on nitrides, SiC and diamond, and their differences were worse than predicting none (1.04 against 0.54 J/m²). The dipole is unchecked. Where two metals' barriers were calculated to differ by 0.65 eV or more, the measured difference was typically a third of that, so a ranking of metals is the calculation's, and may not hold in real contacts. The 25 electron barriers that were calculated at 0.6 eV or less, with 1.5 eV or more for holes, were 0.5 eV too low on average. About a fifth of the library was added after this comparison: most of its magnets, ordered alloys and semimetals, every crystal of over 24 atoms, and those with Pr, Nd or a noble gas. Eleven electron barriers with those metals, seven of them Cr's, were then 0.77 eV off, or 0.43 without Cr on BN, which was 2.2 eV too low. Three more were stopped unfinished.", "properties": {"electron barrier": {"bar": "missed, with an error in a change of substrate of 0.63 eV, against a bar of 0.40 and 1.31 for predicting no change", "least_change_taken_as_resolved": "0.65 eV"}, "hole barrier": {"bar": "missed, with an error in a change of substrate of 0.80 eV, against a bar of 0.40 and 1.71 for predicting no change", "least_change_taken_as_resolved": "0.8 eV"}}, "failed": {"a barrier's change between two metals on one substrate": "an error of 0.44 eV, against a bar of 0.40 and 0.38 for predicting no change", "work of separation": "an error in a change of 1.04 J/m², against a bar of 0.45 and 0.54 for predicting no change"}}, "known_limit": "Against measurements of liquid metals on crystals with a gap, this method's works of separation did worse than predicting no change. They are those of ideal, clean faces, and can be many times the measured ones, above all on diamond, SiC and nitrides. Where our DFT code holds a lanthanide's 4f shell in the core, it uses pslibrary's PAW files with an added f projector. That projector was set by agreement with VASP, so a repeat in VASP isn't wholly independent.", "warnings": ["The 4f electrons of Tb are held in the core, as for a trivalent atom, by pslibrary's PAW files with an added f projector that was set by agreement with VASP.", "Nothing tests how far the two crystals would react in time, or whether this interface could be grown. Other faces, endings or oxygen contents can give very different values."], "substrate": {"formula": "RbTbSe2", "space_group": "R-3m", "lattice_lengths_A": [4.215, 4.215, 23.7], "face": "(10-14)", "cells_in_the_ending": 1, "outer_planes_before_relaxing": "RbTbSe, Se at 0.4 Å", "on_the_relaxed_bare_face": "each element's outermost atom lies at a depth of 0.0 Å for Rb, 0.0 Å for Se and 0.5 Å for Tb", "hse06_gap_eV": 2.54, "r2scan_rvv10_gap_without_spin_orbit_coupling_eV": 2.22, "spin_orbit_coupling_included": true, "bare_ionisation_energy_eV": 4.82, "bare_electron_affinity_eV": 2.28}, "film": {"formula": "Mo3B2", "space_group": "P4/mbm", "lattice_lengths_A": [6.01, 6.01, 3.142], "face": "(110)", "cells_in_the_ending": 1, "outer_planes_before_relaxing": "Mo, Mo₂ at 0.7 Å, Mo at 1.3 Å, B at 1.8 Å", "on_the_relaxed_bare_face": "each element's outermost atom lies at a depth of 0.0 Å for Mo and 1.6 Å for B", "note": "The lattice lengths are the unstrained crystal's, and the bare levels the strained film's.", "bare_work_function_eV": 4.92}, "fit": "3 cells of Mo₃B₂(110) on 2 of RbTbSe₂(10-14), with [1-10] along [1-210], in 78.2 Å² and 138 atoms; the film is strained by −0.8% and −1.6% in the plane and +0.9% along its normal", "values": {"electron_barrier_eV": 0.52, "hole_barrier_eV": 2.02, "work_of_separation_J_per_m2": 1.44, "shortest_distance_across_A": 2.7, "interface_dipole_eV": 2.11}, "standard_errors": {"work_of_separation_J_per_m2": 0.11, "electron_barrier_eV": 0.31, "hole_barrier_eV": 0.31, "interface_dipole_eV": 0.26, "shortest_distance_across_A": 0.14}, "definitions": {"electron_barrier_eV": "The substrate's conduction edge less the Fermi level.", "hole_barrier_eV": "The Fermi level less the substrate's valence edge.", "work_of_separation_J_per_m2": "The energy to part the interface into two relaxed slabs, with the film still strained.", "shortest_distance_across_A": "The shortest distance between an atom of the substrate and one of the film.", "interface_dipole_eV": "How far joining raises the film's levels against the substrate's, from where a common vacuum level puts them.", "standard_errors": "Rough allowances for tied endings, a field in a slab, charge in r²SCAN's bands or a semimetal's gap on the k-mesh. They aren't statistical, and leave out the method's own error."}, "search": ["the learned potential PET-MAD, with D3's dispersion, relaxed 30 placings of 3 pairs of endings, and has a work of separation of 1.35 J/m² for this one", "RbTbSe₂ ends, before relaxing and in one cell of its face, in RbTbSe, Se at 0.4 Å", "Mo₃B₂ ends, before relaxing and in one cell of its face, in Mo, Mo₂ at 0.7 Å, Mo at 1.3 Å, B at 1.8 Å", "the potential has no spin, and was given Y in place of Tb"], "other_endings": ["in the same DFT with Mo₃B₂ ending in B, Mo at 0.5 Å, Mo₂ at 1.2 Å, Mo at 1.8 Å, which ranks 0.15 J/m² behind: electron barrier 0.94 eV, hole barrier 1.60 eV, dipole +1.90 eV and work of separation 1.53 J/m², with a bare work function of 5.12 eV for Mo₃B₂ and B–Se nearest across (its joined cell's furthest atom, of Tb, moved 0.56 Å)", "in the same DFT with Mo₃B₂ ending in B, Mo₂B₂ at 1.0 Å, B at 1.9 Å, Mo at 2.4 Å, which ranks 0.22 J/m² behind: electron barrier 1.15 eV, hole barrier 1.39 eV, dipole +1.59 eV and work of separation 1.22 J/m², with a bare work function of 5.02 eV for Mo₃B₂ and B–Tb nearest across (its joined cell's furthest atom, of Rb, moved 0.47 Å)", "another pair of endings ties with the first, in this ranking or in the potential's alone, so its values could have come first"], "bonding": "shortest distance across 2.70 Å (Mo–Se, the film's atom first); contacts within 1.17 times their covalent radii and 0.7 Å of both atoms' shortest: Mo–Se 11.5 per nm² at 2.70–3.19 Å, Mo–Tb 6.4 per nm² at 2.93–3.30 Å, Mo–Rb 2.6 per nm² at 3.00–3.68 Å", "structure": {"cell_A": [[8.43, 0.0, 0.0], [0.0, 9.279, 0.0], [0.0, 0.0, 43.2]], "symbols": "Se Rb Tb Se Se Rb Tb Se Se Rb Tb Se Se Rb Tb Se Se Rb Tb Se Se Rb Tb Se Se Rb Tb Se Se Rb Tb Se Se Rb Tb Se Se Rb Tb Se Se Rb Tb Se Se Rb Tb Se B Mo Mo B B B Mo Mo Mo Mo B Mo Mo B B B Mo Mo Mo Mo B Mo Mo B B B Mo Mo Mo Mo B Mo Mo B B B Mo Mo Mo Mo B Mo Mo B B B Mo Mo Mo Mo B Mo Mo B B B Mo Mo Mo Mo B Mo Mo B B B Mo Mo Mo Mo B Mo Mo B B B Mo Mo Mo Mo B Mo Mo B B B Mo Mo Mo Mo", "substrate_atoms": 48, "positions_from_the_learned_potential_A": [[0.0, 2.42, 6.64], [2.11, 8.93, 6.64], [2.11, 4.23, 7.12], [4.21, 6.23, 7.09], [2.11, 4.3, 9.88], [4.22, 1.59, 9.95], [4.21, 6.3, 9.97], [2.11, 8.23, 10.18], [0.0, 6.2, 12.87], [2.11, 3.53, 13.09], [2.11, 8.17, 13.09], [4.22, 0.87, 13.31], [2.11, 8.12, 15.98], [4.22, 5.45, 16.2], [4.22, 0.81, 16.2], [2.11, 2.78, 16.41], [0.02, 0.76, 19.01], [2.17, 7.3, 19.28], [2.14, 2.71, 19.26], [4.22, 4.61, 19.77], [1.94, 2.59, 22.54], [0.14, 9.12, 21.95], [0.02, 4.68, 22.19], [2.25, 6.55, 22.88], [4.22, 2.42, 6.64], [6.33, 8.93, 6.64], [6.32, 4.23, 7.12], [8.43, 6.23, 7.09], [6.32, 4.3, 9.88], [0.0, 1.59, 9.95], [8.43, 6.3, 9.97], [6.32, 8.23, 10.18], [4.22, 6.2, 12.87], [6.32, 3.53, 13.09], [6.32, 8.17, 13.09], [8.43, 0.87, 13.31], [6.32, 8.12, 15.98], [8.43, 5.45, 16.2], [8.43, 0.81, 16.2], [6.32, 2.78, 16.41], [4.2, 0.73, 19.1], [6.28, 7.3, 19.33], [6.31, 2.69, 19.33], [0.02, 4.67, 19.39], [6.49, 2.48, 22.22], [4.32, 9.25, 22.34], [4.37, 4.26, 22.86], [6.52, 6.59, 22.95], [0.31, 8.16, 36.56], [1.78, 0.43, 35.85], [7.27, 0.43, 35.84], [3.62, 8.16, 35.77], [5.43, 8.17, 35.77], [0.31, 8.16, 34.84], [4.53, 0.43, 34.41], [6.64, 8.16, 33.72], [2.42, 8.16, 33.72], [0.31, 0.43, 33.09], [4.53, 8.16, 32.55], [5.98, 0.43, 31.59], [3.07, 0.43, 31.59], [7.79, 8.16, 31.59], [1.26, 8.17, 31.59], [4.53, 8.16, 30.62], [0.31, 0.43, 30.11], [2.42, 8.16, 29.45], [6.63, 8.17, 29.46], [4.53, 0.44, 28.82], [0.31, 8.17, 28.27], [1.8, 0.43, 27.32], [7.26, 0.44, 27.31], [3.57, 8.17, 27.33], [5.48, 8.17, 27.34], [0.3, 8.13, 26.37], [4.54, 0.43, 25.97], [6.58, 8.15, 25.16], [2.46, 8.14, 25.16], [0.31, 0.43, 24.87], [0.31, 1.97, 36.56], [1.78, 3.52, 35.85], [7.27, 3.52, 35.84], [3.62, 1.98, 35.77], [5.43, 1.98, 35.77], [0.31, 1.97, 34.84], [4.53, 3.52, 34.41], [6.64, 1.98, 33.72], [2.42, 1.98, 33.72], [0.31, 3.52, 33.09], [4.53, 1.98, 32.55], [5.98, 3.53, 31.59], [3.07, 3.52, 31.59], [7.79, 1.98, 31.59], [1.26, 1.98, 31.59], [4.53, 1.98, 30.62], [0.31, 3.53, 30.11], [2.42, 1.98, 29.46], [6.63, 1.98, 29.46], [4.53, 3.52, 28.81], [0.31, 1.97, 28.27], [1.79, 3.51, 27.31], [7.26, 3.51, 27.3], [3.58, 1.98, 27.32], [5.49, 1.98, 27.3], [0.31, 1.98, 26.41], [4.53, 3.55, 25.95], [6.54, 2.01, 25.01], [2.55, 2.0, 25.08], [0.35, 3.45, 24.77], [0.31, 5.07, 36.56], [1.78, 6.61, 35.85], [7.27, 6.61, 35.84], [3.62, 5.07, 35.77], [5.43, 5.07, 35.77], [0.31, 5.07, 34.84], [4.53, 6.62, 34.41], [6.64, 5.07, 33.72], [2.42, 5.07, 33.72], [0.31, 6.62, 33.09], [4.53, 5.07, 32.55], [5.98, 6.62, 31.59], [3.07, 6.61, 31.59], [7.79, 5.07, 31.59], [1.26, 5.07, 31.59], [4.53, 5.07, 30.62], [0.31, 6.62, 30.11], [2.42, 5.07, 29.45], [6.63, 5.07, 29.46], [4.53, 6.62, 28.82], [0.31, 5.06, 28.26], [1.78, 6.61, 27.3], [7.26, 6.62, 27.31], [3.57, 5.07, 27.34], [5.49, 5.07, 27.34], [0.29, 5.06, 26.35], [4.52, 6.62, 25.99], [6.62, 5.09, 25.16], [2.44, 5.13, 25.18], [0.28, 6.6, 24.69]], "relaxed_positions_A": [[0.0, 2.42, 6.64], [2.11, 8.93, 6.64], [2.11, 4.23, 7.12], [4.21, 6.23, 7.09], [2.11, 4.3, 9.88], [4.22, 1.59, 9.95], [4.21, 6.3, 9.97], [2.11, 8.23, 10.18], [0.0, 6.2, 12.87], [2.11, 3.53, 13.09], [2.11, 8.17, 13.09], [4.22, 0.87, 13.31], [2.11, 8.12, 15.98], [4.22, 5.45, 16.2], [4.22, 0.81, 16.2], [2.11, 2.78, 16.41], [0.04, 0.76, 19.0], [2.2, 7.33, 19.31], [2.18, 2.72, 19.32], [4.27, 4.65, 19.74], [2.08, 2.57, 22.36], [0.17, 9.19, 21.96], [0.09, 4.69, 22.19], [2.24, 6.57, 22.87], [4.22, 2.42, 6.64], [6.33, 8.93, 6.64], [6.32, 4.23, 7.12], [8.43, 6.23, 7.09], [6.32, 4.3, 9.88], [0.0, 1.59, 9.95], [8.43, 6.3, 9.97], [6.32, 8.23, 10.18], [4.22, 6.2, 12.87], [6.32, 3.53, 13.09], [6.32, 8.17, 13.09], [8.43, 0.87, 13.31], [6.32, 8.12, 15.98], [8.43, 5.45, 16.2], [8.43, 0.81, 16.2], [6.32, 2.78, 16.41], [4.24, 0.74, 19.08], [6.33, 7.34, 19.33], [6.35, 2.72, 19.33], [0.06, 4.69, 19.39], [6.55, 2.5, 22.23], [4.35, 9.27, 22.31], [4.38, 4.29, 22.82], [6.54, 6.61, 22.89], [0.25, 8.14, 36.59], [1.72, 0.41, 35.88], [7.21, 0.41, 35.88], [3.55, 8.15, 35.8], [5.37, 8.15, 35.8], [0.25, 8.14, 34.87], [4.46, 0.41, 34.44], [6.57, 8.15, 33.75], [2.36, 8.15, 33.75], [0.25, 0.41, 33.12], [4.47, 8.15, 32.58], [5.92, 0.42, 31.62], [3.01, 0.41, 31.62], [7.73, 8.15, 31.62], [1.2, 8.15, 31.62], [4.47, 8.15, 30.65], [0.25, 0.42, 30.14], [2.36, 8.15, 29.48], [6.57, 8.15, 29.48], [4.47, 0.42, 28.84], [0.25, 8.15, 28.29], [1.74, 0.42, 27.32], [7.2, 0.43, 27.32], [3.51, 8.16, 27.33], [5.42, 8.16, 27.33], [0.25, 8.12, 26.42], [4.47, 0.43, 25.96], [6.53, 8.11, 25.14], [2.37, 8.1, 25.15], [0.23, 0.43, 24.92], [0.25, 1.96, 36.59], [1.72, 3.5, 35.88], [7.21, 3.5, 35.88], [3.55, 1.96, 35.8], [5.37, 1.96, 35.8], [0.25, 1.96, 34.87], [4.46, 3.51, 34.44], [6.57, 1.96, 33.75], [2.36, 1.96, 33.75], [0.25, 3.51, 33.12], [4.47, 1.96, 32.58], [5.92, 3.51, 31.62], [3.01, 3.5, 31.62], [7.73, 1.96, 31.62], [1.2, 1.96, 31.62], [4.47, 1.96, 30.65], [0.25, 3.51, 30.14], [2.37, 1.96, 29.49], [6.56, 1.96, 29.49], [4.47, 3.51, 28.82], [0.25, 1.96, 28.3], [1.75, 3.5, 27.32], [7.2, 3.5, 27.31], [3.52, 1.97, 27.32], [5.42, 1.97, 27.31], [0.25, 1.96, 26.47], [4.47, 3.52, 25.96], [6.47, 1.99, 24.97], [2.47, 1.98, 25.03], [0.27, 3.44, 24.84], [0.25, 5.05, 36.59], [1.72, 6.6, 35.88], [7.21, 6.6, 35.88], [3.55, 5.05, 35.8], [5.37, 5.06, 35.8], [0.25, 5.05, 34.87], [4.46, 6.6, 34.44], [6.57, 5.05, 33.75], [2.36, 5.05, 33.75], [0.25, 6.6, 33.12], [4.47, 5.05, 32.58], [5.92, 6.6, 31.62], [3.01, 6.6, 31.62], [7.73, 5.06, 31.62], [1.2, 5.06, 31.62], [4.47, 5.05, 30.65], [0.25, 6.6, 30.14], [2.36, 5.05, 29.48], [6.57, 5.05, 29.48], [4.47, 6.6, 28.83], [0.25, 5.05, 28.28], [1.73, 6.6, 27.32], [7.19, 6.6, 27.33], [3.51, 5.05, 27.33], [5.42, 5.05, 27.33], [0.25, 5.07, 26.38], [4.46, 6.6, 26.0], [6.58, 5.09, 25.13], [2.33, 5.11, 25.14], [0.23, 6.62, 24.72]], "largest_force_eV_per_A": 0.038}, "run_times": ["structure search with the learned potential PET-MAD and D3 (138 atoms): 295 s on 16 vCPUs (AMD EPYC).", "r²SCAN+rVV10 potentials and edges of a bulk crystal in our DFT code (4 atoms): 6 s on 16 vCPUs (AMD EPYC).", "HSE06 band edges of a bulk crystal in our DFT code (4 atoms): 34 s on 16 vCPUs (AMD EPYC).", "r²SCAN+rVV10 relaxation of a slab in our DFT code, 7 runs (48 to 138 atoms): 21 to 493 s each on 16 vCPUs (AMD EPYC, Intel Xeon).", "r²SCAN+rVV10 single point of a slab in our DFT code, 7 runs (48 to 138 atoms): 56 to 376 s each on 16 vCPUs (Intel Xeon)."]}